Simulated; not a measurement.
{"property": "how strain changes a point defect's energies", "host": "fluorite-type CaF2", "formula": "CaF2", "defect": "a vacancy of Ca paired with a vacancy of F", "symbol": "v_Ca–v_F", "method": "Plane-wave PAW DFT, in a supercell of 120 sites with one k-point away from Γ, Gaussian smearing of 0.01 eV and no symmetry, at 0 K and without vibrations, dispersion or spin–orbit coupling. Each charge starts from its own lowest site, structure and spin, which a search of many sites, rebonded shapes and random moves had found in r²SCAN and HSE06, without strain and with an older build. HSE06 relaxed the atoms to 0.005 eV/Å without strain, and to 0.01 at each strain of the series. DD-r²SCAN and r²SCAN each moved the atoms again, without strain. Each method has its own lattice and elastic constants, and its cutoff's middle is 510 eV in HSE06, 570 eV in DD-r²SCAN and 570 eV in r²SCAN. DD-r²SCAN is a dielectric-dependent global hybrid on r²SCAN, whose 45.6% of exact exchange is the inverse of r²SCAN's optical permittivity. G₀W₀ gives only the slope of the host's gap, on r²SCAN's orbitals and lattice and among 4×4×4 k-points. Each relaxed cell was searched for lower electronic states, with an open shell's net spin held. A strained one starts from the unstrained structure and magnetic order, so another form may come lower under strain. Dipoles come from the stress less the perfect supercell's, averaged over the defect's own symmetry. Charged formation energies have Kumagai and Oba's correction, with r²SCAN's static permittivity and its slope in the strain. Their dipoles take the band edge's own slope, in place of the program's estimated offset.", "known_error": "Against measurements, and as a share of their mean size, HSE06 missed the volumes of 12 dopants in Si, Ge, GaAs and diamond by 20% on average, the pressure shifts of 16 levels in Si, Ge, GaAs and InP by 19%, and the traceless dipoles of 6 defects in Si and diamond by 26%, with every clear sign right. Most of those levels' shifts are largely the band's own. No other host was checked, and so no oxide or nitride.", "definitions": "Strain and stress are positive in tension. The conventional cell's a lies along x and its b in the plane of x and y, and tensors are listed as xx, yy, zz, yz, xz and xy. The elastic dipole is minus the formation energy's slope in the strain, with the atoms' chemical potentials fixed. The relaxation volume is that energy's slope in the pressure, where 1 Å³ is 6.24 meV/GPa. It's the crystal's change of volume at a fixed number of sites. An atom's listed neighbours are only its nearest, and may leave out bonds that are over about a tenth longer. So these volumes and the series leave out the new site that a vacancy's atom may take elsewhere, which its formation volume and enthalpy would include. A charged defect's values depend on where its electrons go, and have the Fermi level tied to the valence band's top unless they name the conduction band. Where a strain splits either edge, dipoles and slopes take its mean, while the series takes the highest valence state and the lowest conduction one. Under biaxial strain the crystal is a film on the named plane with a free face, and under uniaxial stress a bar along the named direction with free sides, both by linear elasticity. Slopes are for the printed orientation under each equivalent plane or direction. The series takes at each sign the one that lowers the energy most, as if the defect could turn. Each charge is oriented and turned by itself, so the difference of two charges' printed slopes needn't be a level's.", "notes": ["By the search it can also take the charge +1 and +2, at which it wasn't strained.", "All the methods share a supercell and k-point that needn't have the host's symmetry. Where an unpaired electron has nearly equal orbitals to choose from, that can pick one or turn the dipole.", "In HSE06 the correction for the charge's images gives +6 Å³ of the relaxation volume of the charge -2, which is less sure for that."], "host_crystal": {"space_group": "Fm-3m", "a_b_c_Å": {"HSE06": [5.468, 5.468, 5.468], "DD-r²SCAN": [5.404, 5.404, 5.404], "r²SCAN": [5.438, 5.438, 5.438]}, "volume_per_atom_Å3": {"HSE06": 13.62, "DD-r²SCAN": 13.15, "r²SCAN": 13.4}, "bulk_modulus_GPa": {"HSE06": 83, "DD-r²SCAN": 95, "r²SCAN": 89}, "elastic_constants_in_HSE06_GPa": {"C11": 165, "C12": 43, "C44": 32}, "band_gap_eV": {"HSE06": 9.34, "DD-r²SCAN": 12.89, "r²SCAN": 8.03}, "gap_under_pressure_meV_per_GPa": {"HSE06": 76.0, "DD-r²SCAN": 70.9, "r²SCAN": 67.1, "G₀W₀": 65.9}, "dipole_to_add_per_unit_charge_for_the_conduction_band_in_HSE06_eV": [6.3, 6.3, 6.3, 0.0, 0.0, 0.0]}, "states": [{"charge": 0, "net_spin_μB": 1, "structure_in_HSE06": {"point_group_within_0.04_Å": "1", "in_words": "A site of Ca, which in the perfect crystal has 8 neighbours at a mean 2.37 Å, is empty, with 1 F at 1.96 Å, 1 F at 2.30 Å and 5 F at 2.56 to 2.66 Å from its middle. A site of F, which in the perfect crystal has 4 neighbours at a mean 2.37 Å, is empty, with 3 Ca at 2.52 to 2.53 Å from its middle. The host's other largest moves are F by 0.62 Å and F by 0.31 Å. The largest moments, in μB, are 0.56 on F and 0.41 on F.", "nearest_atoms_Å": ["F 1.98 1.44 1.95", "F 2.06 -0.50 2.09", "F -0.67 -3.11 -0.67", "Ca 0.81 -2.11 -2.12", "Ca -2.12 0.83 -2.12", "Ca -2.13 -2.12 0.82", "F -0.82 2.09 -0.83", "F 2.10 -0.82 -0.83", "F -0.84 -0.86 2.12", "F -0.82 2.20 2.21", "F 2.22 2.25 -0.82"]}, "elastic_dipole_eV": {"HSE06": [4.5, 0.3, 4.5, -0.8, -1.0, -0.7], "DD-r²SCAN": [4.0, 2.5, 3.8, -1.4, -1.5, -1.3], "r²SCAN": [4.0, -1.4, 4.0, -0.8, -1.0, -0.6]}, "relaxation_volume_Å3": {"HSE06": 5.9, "DD-r²SCAN": 5.8, "r²SCAN": 3.9}, "slopes_of_the_formation_energy": {"meV_per_%_of_biaxial_strain": {"(0 0 1), (1 0 0)": {"HSE06": -24, "DD-r²SCAN": -42, "r²SCAN": -3}, "(0 1 0)": {"HSE06": -89, "DD-r²SCAN": -64, "r²SCAN": -88}}, "meV_per_%_of_strain_under_uniaxial_stress": {"[1 1 0]": {"HSE06": 4, "DD-r²SCAN": 6, "r²SCAN": 9}, "[1 -1 0]": {"HSE06": -17, "DD-r²SCAN": -31, "r²SCAN": -10}, "[1 0 -1]": {"HSE06": -38, "DD-r²SCAN": -40, "r²SCAN": -38}, "[0 1 1]": {"HSE06": 6, "DD-r²SCAN": 9, "r²SCAN": 10}, "[1 0 1]": {"HSE06": -8, "DD-r²SCAN": 4, "r²SCAN": -9}, "[0 1 -1]": {"HSE06": -19, "DD-r²SCAN": -31, "r²SCAN": -12}}}}, {"charge": -1, "net_spin_μB": 0, "structure_in_HSE06": {"point_group_within_0.1_Å": "3m", "in_words": "A site of F, which in the perfect crystal has 4 neighbours at a mean 2.37 Å, is empty, with 3 Ca at 2.52 to 2.53 Å from its middle. A site of Ca, which in the perfect crystal has 8 neighbours at a mean 2.37 Å, is empty, with 7 F at 2.55 to 2.64 Å from its middle. The host's other largest moves are F by 0.30 Å.", "nearest_atoms_Å": ["F -0.68 -0.68 -3.12", "Ca -2.12 0.82 -2.11", "Ca -2.12 -2.11 0.82", "Ca 0.83 -2.12 -2.12", "F 2.10 -0.82 -0.82", "F -0.83 2.10 -0.82", "F -0.83 -0.82 2.10", "F -0.82 2.20 2.20", "F 2.20 -0.82 2.23", "F 2.22 2.19 2.19", "F 2.20 2.23 -0.82"]}, "elastic_dipole_eV": {"HSE06": [5.5, 5.5, 5.5, -0.6, -0.6, -0.6], "DD-r²SCAN": [5.8, 5.8, 5.8, -0.7, -0.7, -0.7], "r²SCAN": [5.1, 5.1, 5.1, -0.6, -0.6, -0.6]}, "relaxation_volume_Å3": {"HSE06": 10.6, "DD-r²SCAN": 9.9, "r²SCAN": 9.1}, "relaxation_volume_with_the_Fermi_level_at_the_conduction_band_Å3": {"HSE06": -1.5, "DD-r²SCAN": -1.5, "r²SCAN": -1.7}, "slopes_of_the_formation_energy": {"meV_per_%_of_biaxial_strain": {"(0 0 1), (0 1 0), (1 0 0)": {"HSE06": -82, "DD-r²SCAN": -84, "r²SCAN": -73}}, "meV_per_%_of_strain_under_uniaxial_stress": {"[1 1 0], [0 1 1], [1 0 1]": {"HSE06": -13, "DD-r²SCAN": -13, "r²SCAN": -10}, "[1 -1 0], [1 0 -1], [0 1 -1]": {"HSE06": -30, "DD-r²SCAN": -33, "r²SCAN": -29}}}}, {"charge": -2, "net_spin_μB": 1, "structure_in_HSE06": {"point_group_within_0.04_Å": "3m", "in_words": "A site of F, which in the perfect crystal has 4 neighbours at a mean 2.37 Å, is empty, with 3 Ca at 2.34 to 2.35 Å from its middle. A site of Ca, which in the perfect crystal has 8 neighbours at a mean 2.37 Å, is empty, with 7 F at 2.62 to 2.64 Å from its middle. The largest moments, in μB, are 0.24 on Ca, 0.24 on Ca and 0.24 on Ca.", "nearest_atoms_Å": ["Ca -2.03 0.70 -2.01", "Ca -2.03 -2.01 0.70", "Ca 0.71 -2.02 -2.02", "F 2.20 2.19 2.19", "F 2.21 -0.84 2.20", "F -0.84 2.20 -0.83", "F -0.84 -0.83 2.20", "F 2.21 2.20 -0.84", "F -0.84 2.21 2.21", "F 2.20 -0.84 -0.84"]}, "elastic_dipole_eV": {"HSE06": [9.9, 9.9, 9.9, -0.2, -0.2, -0.2], "DD-r²SCAN": [10.6, 10.6, 10.6, -0.2, -0.2, -0.2], "r²SCAN": [9.5, 9.5, 9.5, -0.2, -0.2, -0.2]}, "relaxation_volume_Å3": {"HSE06": 19.1, "DD-r²SCAN": 18.0, "r²SCAN": 17.1}, "relaxation_volume_with_the_Fermi_level_at_the_conduction_band_Å3": {"HSE06": -5.3, "DD-r²SCAN": -4.8, "r²SCAN": -4.5}, "slopes_of_the_formation_energy": {"meV_per_%_of_biaxial_strain": {"(0 0 1), (0 1 0), (1 0 0)": {"HSE06": -147, "DD-r²SCAN": -152, "r²SCAN": -137}}, "meV_per_%_of_strain_under_uniaxial_stress": {"[1 1 0], [0 1 1], [1 0 1]": {"HSE06": -35, "DD-r²SCAN": -40, "r²SCAN": -34}, "[1 -1 0], [1 0 -1], [0 1 -1]": {"HSE06": -41, "DD-r²SCAN": -45, "r²SCAN": -39}}}}], "levels": [{"transition": "(0/-1)", "above_the_valence_band_eV": {"HSE06": 1.45, "DD-r²SCAN": 3.58, "r²SCAN": 0.52}, "growth_of_its_distance_from_the_valence_band_meV_per_GPa": {"HSE06": 29, "DD-r²SCAN": 26, "r²SCAN": 32}, "growth_of_its_distance_from_the_conduction_band_meV_per_GPa": {"HSE06": 47, "DD-r²SCAN": 45, "r²SCAN": 35}}, {"transition": "(-1/-2)", "above_the_valence_band_eV": {"HSE06": 8.9, "DD-r²SCAN": 11.3, "r²SCAN": 7.74}, "growth_of_its_distance_from_the_valence_band_meV_per_GPa": {"HSE06": 53, "DD-r²SCAN": 50, "r²SCAN": 50}, "growth_of_its_distance_from_the_conduction_band_meV_per_GPa": {"HSE06": 23, "DD-r²SCAN": 21, "r²SCAN": 17}}], "agreement_of_the_methods": "Each of the defect's volumes and slopes has 3 methods. Of the 23 that aren't close to zero, they differ on the sign of 1 (the uniaxial slope for the charge 0 on [1 0 1]), and their range is a median 20% of the largest size. They agree on the order of the charges' volumes.", "series_in_HSE06": {"hydrostatic_pressure": {"volume_change_%": [-1.5, 0.0, 1.5], "pressure_GPa": [1.3, 0.0, -1.21], "band_gap_eV": [9.437, 9.341, 9.246], "charge_0": {"change_in_formation_energy_meV": [38, 0, -54], "mean_distance_from_an_empty_site_of_Ca_to_its_neighbours_Å": [2.435, 2.466, 2.498], "mean_distance_from_an_empty_site_of_F_to_its_neighbours_Å": [2.511, 2.528, 2.546]}, "charge_-1": {"change_in_formation_energy_meV": [76, 0, -87], "mean_distance_from_an_empty_site_of_F_to_its_neighbours_Å": [2.508, 2.526, 2.544], "mean_distance_from_an_empty_site_of_Ca_to_its_neighbours_Å": [2.567, 2.6, 2.633]}, "charge_-2": {"change_in_formation_energy_meV": [141, 0, -150], "mean_distance_from_an_empty_site_of_F_to_its_neighbours_Å": [2.323, 2.345, 2.368], "mean_distance_from_an_empty_site_of_Ca_to_its_neighbours_Å": [2.599, 2.633, 2.666]}, "(0/-1)_above_the_valence_band_eV": [1.492, 1.455, 1.422], "(-1/-2)_above_the_valence_band_eV": [8.968, 8.903, 8.84]}, "biaxial_strain_on_(0 0 1)_unless_another_is_named": {"strain_%": [-2.0, -1.0, 0.0, 1.0, 2.0], "stress_GPa": [-3.94, -1.91, 0.0, 1.8, 3.49], "volume_change_per_unit_strain": 1.48, "band_gap_eV": [9.45, 9.402, 9.341, 9.188, 9.03], "rise_of_the_valence_top_beyond_its_mean_slope_meV": [63, 29, 0, 56, 113], "charge_0": {"plane": ["(0 0 1)", "(0 0 1)", null, "(0 1 0)", "(0 1 0)"], "change_in_formation_energy_meV": [-30, 4, 0, -106, -246], "mean_distance_from_an_empty_site_of_Ca_to_its_neighbours_Å": [2.411, 2.438, 2.466, 2.503, 2.541], "mean_distance_from_an_empty_site_of_F_to_its_neighbours_Å": [2.493, 2.511, 2.528, 2.547, 2.565]}, "charge_-1": {"change_in_formation_energy_meV": [41, 38, 0, -151, -332], "mean_distance_from_an_empty_site_of_F_to_its_neighbours_Å": [2.491, 2.508, 2.526, 2.544, 2.561], "mean_distance_from_an_empty_site_of_Ca_to_its_neighbours_Å": [2.536, 2.567, 2.6, 2.633, 2.666]}, "charge_-2": {"change_in_formation_energy_meV": [113, 75, 0, -269, -565], "mean_distance_from_an_empty_site_of_F_to_its_neighbours_Å": [2.302, 2.325, 2.345, 2.367, 2.392], "mean_distance_from_an_empty_site_of_Ca_to_its_neighbours_Å": [2.568, 2.599, 2.633, 2.668, 2.702]}, "(0/-1)_above_the_valence_band_eV": [1.526, 1.489, 1.455, 1.41, 1.369], "(-1/-2)_above_the_valence_band_eV": [8.975, 8.94, 8.903, 8.785, 8.669]}, "uniaxial_stress_along_[1 1 0]_unless_another_is_named": {"strain_%": [-1.0, 0.0, 1.0], "stress_GPa": [-0.98, 0.0, 0.94], "volume_change_per_unit_strain": 0.38, "band_gap_eV": [9.358, 9.341, 9.302], "rise_of_the_valence_top_beyond_its_mean_slope_meV": [7, 0, 14], "charge_0": {"direction": ["[0 1 1]", null, "[1 0 -1]"], "change_in_formation_energy_meV": [-10, 0, -42], "mean_distance_from_an_empty_site_of_Ca_to_its_neighbours_Å": [2.461, 2.466, 2.474], "mean_distance_from_an_empty_site_of_F_to_its_neighbours_Å": [2.527, 2.528, 2.536]}, "charge_-1": {"direction": ["[1 1 0]", null, "[1 -1 0]"], "change_in_formation_energy_meV": [3, 0, -46], "mean_distance_from_an_empty_site_of_F_to_its_neighbours_Å": [2.524, 2.526, 2.534], "mean_distance_from_an_empty_site_of_Ca_to_its_neighbours_Å": [2.593, 2.6, 2.61]}, "charge_-2": {"direction": ["[1 1 0]", null, "[1 -1 0]"], "change_in_formation_energy_meV": [17, 0, -72], "mean_distance_from_an_empty_site_of_F_to_its_neighbours_Å": [2.341, 2.345, 2.354], "mean_distance_from_an_empty_site_of_Ca_to_its_neighbours_Å": [2.626, 2.633, 2.643]}, "(0/-1)_above_the_valence_band_eV": [1.468, 1.455, 1.451], "(-1/-2)_above_the_valence_band_eV": [8.917, 8.903, 8.877]}}, "run_times": ["HSE06 relaxation and search for lower states of the perfect supercell, in the DFT code (120 atoms): 22 s on one H200.", "HSE06 relaxation and search for lower states, in the DFT code, 3 runs (118 atoms): 19 to 25 s each on one H200.", "HSE06 relaxations and searches for lower states under strain of the perfect supercell, in the DFT code, 7 runs (120 atoms): 34 to 66 s each on one H200.", "HSE06 relaxations and searches for lower states under strain, in the DFT code, 3 runs (118 atoms): 110 to 131 s each on one H200.", "DD-r²SCAN relaxation and search for lower states of the perfect supercell, in the DFT code (120 atoms): 37 s on one H200.", "DD-r²SCAN relaxation and search for lower states, in the DFT code, 3 runs (118 atoms): 30 to 47 s each on one H200.", "r²SCAN relaxation and search for lower states of the perfect supercell, in the DFT code (120 atoms): 142 s on 8 vCPUs (AMD EPYC).", "r²SCAN relaxation and search for lower states, in the DFT code, 3 runs (118 atoms): 149 to 225 s each on 8 vCPUs (AMD EPYC, Intel Xeon)."]}